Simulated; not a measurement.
{"property": "local vibrational modes of a defect", "host": "wurtzite GaN", "formula": "GaN", "defect": "an interstitial F paired with an interstitial F", "symbol": "F_i–F_i", "charge": "-1", "space_group_of_the_host": "P6_3mc", "series": ["Local modes of an interstitial F paired with another defect, in wurtzite GaN", "Local modes of F_i–F_i in wurtzite GaN, by charge", "Local modes of F_i–F_i(-1) across hosts"], "method": "Every value is calculated by DFT, and not measured, in the plane-wave PAW program VASP 6.6.1, and is in the meta-GGA r²SCAN unless it's under another method's name. The cell has 72 sites, on the lattice of r²SCAN in our DFT code, with one mean-value k-point, a cutoff of 500 eV and the PAW files F_GW_new, Ga_d_GW and N_GW_new. Its charge has a uniform background, and its forces no correction for that. Each run began with a rough one in PBEsol, from neutral atoms, whose mismatch in charge can set off a BRMIX warning there. The form and spin that it starts from were the lowest at this charge in HSE06, in a search of many sites, shapes and spins in our DFT code, on an earlier build, in which this charge is stable for some Fermi levels. That leaves out states whose carrier spreads into the host's bands. Such a search misses a lower form in about 4% of cases. r²SCAN relaxed that start, and moved each light atom (F#2 and F#1) by ±0.02 Å along three axes. The other force constants began as the perfect supercell's in r²SCAN, with guessed springs for new bonds. Those that a local mode needs were then calculated, by further moves along it, until at least 95% of it lay along calculated moves. That analysis is by our own code. To compare methods, the screened hybrid HSE06 and the GGAs PBEsol and RPBE were each set to relax the defect in that cell, and to move it there along the highest of those modes, up to three (only the highest of a degenerate set), allowing for a small change in their shape. All keep that one lattice. Each method's own would change its values. There is no dispersion term, spin–orbit coupling, temperature or zero-point expansion of the lattice.", "lab_check": "For modes of heavier atoms, r²SCAN passed a check against 45 measured lines in semiconductors, with none in an oxide. It found no mode for one. Its harmonic values of the rest were 2.0% off on average and 9% at worst, and its changes between defects in one host were 8% off, with the right sign in 269 of the 270 that were over 3%. HSE06 was about 2% off, and PBEsol and RPBE 3 to 4% too low. Over both H and heavier atoms, 45 isotope shifts were 4.6% off. Most of the measured lines were read in abstracts, reviews and tables, and no mode in a gap of the host's bands was among them.", "known_error": "In 95 defects in oxides, nitrides and other crystals with wide gaps, a cell of about twice this size changed local modes by 0.5% on average and 2.6% at most, but for one that relaxed otherwise. A 2×2×2 k-mesh changed those of about 120 defects by 0.2% on average and 3% at most. Harder PAW files at 950 eV changed 115 defects' modes by 0.5% on average and 7% at most. Moving every atom changed three defects' by at most 0.2%. A mode near a band's edge can count as local in one cell and not in another, and one can be missed if it's weakly localised, above all in a gap, or if it lies mostly on a displaced neighbour. Under 1,000 cm⁻¹ HSE06's values, which come from its forces, are now and then rough. ", "definitions": "A local mode here lies outside the perfect crystal's phonon bands (over 1% above their top, or in a gap and 2.5% clear of them), and has at least 30% of its kinetic energy on the light atoms and their neighbours. The defect's other atoms may have modes of their own, which are given apart, and only where they were calculated and lie over 2% above the bands. The point group is that of the atoms within about 3 Å of the defect, to 0.05 Å. Modes that it makes degenerate are given as one, at their mean, since the cell's shape and its k-points can split them, and can lower the point group too. Wavenumbers are harmonic unless they're called anharmonic, and are for each element's commonest isotope. Whether a mode shows in infrared absorption or Raman scattering isn't calculated. A light atom's force constants and own wavenumbers are with every other atom held, along its three principal axes, and aren't lines of a spectrum. Its quartiles are those of the wavenumbers among which its kinetic energy along that axis is shared once all atoms move. Inside the host's bands these are rough, since they rest mostly on the perfect crystal's force constants, and are no sharp lines. A small v is a vacancy.", "structure_in_r²SCAN": {"shape": "One F lies between the sites, with 5 Ga at 1.93 to 2.43 Å, 4 N at 2.29 to 2.44 Å and 1 F at 2.42 Å. One F lies between the sites, with 5 Ga at 1.92 to 2.45 Å, 4 N at 2.29 to 2.43 Å and 1 F at 2.42 Å. Those two atoms are 2.42 Å apart. Of the host's other atoms, these have drawn apart: Ga–N from 1.95 to 3.16 Å.", "point_group": "Cs", "atoms_Å": {"F#1": "0.000 0.000 0.000", "F#2": "1.219 -2.090 -0.004", "Ga#3": "1.140 -0.742 -1.371", "Ga#4": "2.747 -3.406 -0.901", "Ga#5": "-0.353 1.997 -0.909", "Ga#6": "-1.948 -0.713 -0.916", "Ga#7": "-0.390 -3.422 -0.923", "N#8": "1.253 -0.673 1.790", "N#9": "-0.511 -1.690 -1.793"}, "largest_force_left_eV/Å": 0.006}, "electrons_in_r²SCAN": {"net_spin_μB": 1, "moments_in_the_atoms'_spheres_μB": {"N#8": 0.61}, "least_gap_within_one_spin_at_the_k_point_eV": 1.96, "energies_of_other_net_spins_above_it_unrelaxed_eV": {"3 μB": 3.6}}, "top_of_the_host's_phonon_bands_in_r²SCAN": "742 cm⁻¹, from the force constants of a perfect cell of 156 sites. Those lack the long-range field of the longest longitudinal optical waves, which may lie higher, or in a gap. Without that field a gap among the optical bands can also close, and a mode in it then isn't listed.", "local_modes": [{"r²SCAN_wavenumber_cm⁻¹": 492, "degeneracy": 1, "lies": "in the gap between the host's phonon bands, from 342 to 538 cm⁻¹", "shares_of_its_kinetic_energy": {"N#8": 0.53, "F#2": 0.12, "F#1": 0.11}, "moves_for_a_longest_of_1": {"F#1": "-0.15 0.08 -0.35", "F#2": "0.00 -0.16 -0.37", "Ga#3": "-0.01 -0.01 0.06", "N#8": "-0.41 -0.23 0.88", "N#9": "-0.11 -0.06 -0.05"}, "changes_of_bonds_with_those_moves": {"F#2–Ga#3": -0.2, "F#2–Ga#4": -0.26, "F#2–Ga#7": -0.26, "F#2–N#8": 0.93, "F#1–Ga#3": -0.18, "F#1–Ga#5": -0.25, "F#1–Ga#6": -0.26, "F#1–N#8": 0.91}, "isotopes_in_r²SCAN": [{"change": "¹⁵N in place of ¹⁴N at N#8", "wavenumber_cm⁻¹": 483, "shift_cm⁻¹": -8.8}], "by_method_cm⁻¹": {"r²SCAN": 492, "HSE06": 494, "PBEsol": 465, "RPBE": 474}, "methods'_range_as_%_of_their_mean": 6.1}, {"r²SCAN_wavenumber_cm⁻¹": 471, "degeneracy": 1, "lies": "in the gap between the host's phonon bands, from 342 to 538 cm⁻¹", "motion": "It's shared by F#1 and F#2.", "shares_of_its_kinetic_energy": {"F#2": 0.37, "F#1": 0.31, "Ga#3": 0.08, "N#9": 0.07, "N#8": 0.02}, "moves_for_a_longest_of_1": {"F#1": "-0.58 0.54 0.44", "F#2": "0.19 -0.83 0.53", "Ga#3": "0.05 0.04 -0.24", "Ga#4": "0.02 0.00 -0.05", "N#8": "-0.04 -0.01 0.28", "N#9": "0.43 0.22 0.19"}, "changes_of_bonds_with_those_moves": {"F#2–Ga#3": 1.16, "F#2–Ga#4": -0.38, "F#2–N#8": 0.3, "F#1–Ga#3": 1.05, "F#1–Ga#5": -0.37, "F#1–Ga#6": -0.1, "F#1–N#8": 0.33}, "direction_of_F#2's_move": "58° from the c axis", "by_method_cm⁻¹": {"r²SCAN": 471, "HSE06": 463, "PBEsol": 454, "RPBE": 453}, "methods'_range_as_%_of_their_mean": 3.8}, {"r²SCAN_wavenumber_cm⁻¹": 426, "degeneracy": 1, "lies": "in the gap between the host's phonon bands, from 342 to 538 cm⁻¹", "motion": "It's shared by F#1 and F#2.", "shares_of_its_kinetic_energy": {"F#1": 0.41, "F#2": 0.32, "Ga#3": 0.03}, "moves_for_a_longest_of_1": {"F#1": "-0.39 0.36 0.85", "F#2": "-0.06 0.43 -0.78", "Ga#3": "0.07 -0.12 -0.01", "Ga#4": "-0.04 0.04 0.03", "Ga#5": "0.00 0.05 -0.04", "Ga#6": "0.01 -0.04 -0.04", "N#8": "0.08 -0.12 -0.01", "N#9": "-0.06 0.15 0.01"}, "changes_of_bonds_with_those_moves": {"F#2–Ga#3": -0.94, "F#2–Ga#7": -0.11, "F#2–N#8": 0.27, "F#1–Ga#3": 1.06, "F#1–Ga#6": 0.14, "F#1–N#8": -0.28}, "direction_of_F#1's_move": "32° from the c axis", "by_method_cm⁻¹": {"r²SCAN": 426, "HSE06": 417, "PBEsol": 405, "RPBE": 402}, "methods'_range_as_%_of_their_mean": 5.8}, {"r²SCAN_wavenumber_cm⁻¹": 351, "degeneracy": 1, "lies": "in the gap between the host's phonon bands, from 342 to 538 cm⁻¹", "shares_of_its_kinetic_energy": {"F#2": 0.2, "F#1": 0.15, "Ga#3": 0.11, "N#8": 0.05, "Ga#6": 0.02}, "moves_for_a_longest_of_1": {"F#1": "-0.22 -0.80 0.24", "F#2": "-0.91 0.28 0.30", "Ga#3": "0.29 0.15 -0.22", "Ga#4": "0.05 0.06 0.02", "Ga#5": "0.07 0.07 -0.01", "Ga#6": "-0.16 -0.02 -0.03", "Ga#7": "-0.07 -0.14 0.04", "N#8": "0.09 0.06 0.55", "N#9": "-0.01 -0.01 -0.11"}, "changes_of_bonds_with_those_moves": {"F#2–Ga#3": 0.23, "F#2–Ga#4": 0.91, "F#2–Ga#7": -0.25, "F#1–Ga#3": 0.26, "F#1–Ga#5": 0.84, "F#1–Ga#6": -0.19, "F#1–N#8": 0.16}, "direction_of_F#2's_move": "73° from the c axis"}], "modes_above_the_bands_on_the_defect's_other_atoms": [{"r²SCAN_wavenumber_cm⁻¹": 775, "atom_with_the_largest_share": "N (73%), 2.5 Å from the nearest light atom, with Ga at 1.89 Å, Ga at 1.94 Å, Ga at 1.95 Å and Ga at 1.95 Å"}, {"r²SCAN_wavenumber_cm⁻¹": 767, "atom_with_the_largest_share": "N (41%), 2.4 Å from the nearest light atom, with Ga at 1.91 Å, Ga at 1.94 Å, Ga at 1.95 Å and Ga at 1.98 Å"}, {"r²SCAN_wavenumber_cm⁻¹": 762, "atom_with_the_largest_share": "N (41%), 2.4 Å from the nearest light atom, with Ga at 1.91 Å, Ga at 1.94 Å, Ga at 1.96 Å and Ga at 1.98 Å"}], "light_atoms_in_r²SCAN": [{"atom": "F#2", "neighbours_Å": {"Ga#3": 1.921, "Ga#4": 2.207, "Ga#7": 2.282, "N#8": 2.286}, "principal_axes": [{"axis": "0.06 -0.56 0.83", "force_constant_eV/Å²": 16.8, "own_wavenumber_cm⁻¹": 491, "quartiles_cm⁻¹": [430, 470, 470]}, {"axis": "0.83 -0.44 -0.35", "force_constant_eV/Å²": 9.41, "own_wavenumber_cm⁻¹": 367, "quartiles_cm⁻¹": [270, 320, 350]}, {"axis": "0.56 0.71 0.44", "force_constant_eV/Å²": 6.28, "own_wavenumber_cm⁻¹": 300, "quartiles_cm⁻¹": [200, 230, 280]}]}, {"atom": "F#1", "neighbours_Å": {"Ga#3": 1.931, "Ga#5": 2.222, "Ga#6": 2.267, "N#8": 2.287}, "principal_axes": [{"axis": "-0.45 0.32 0.83", "force_constant_eV/Å²": 16.3, "own_wavenumber_cm⁻¹": 484, "quartiles_cm⁻¹": [430, 430, 470]}, {"axis": "0.02 0.94 -0.35", "force_constant_eV/Å²": 9.21, "own_wavenumber_cm⁻¹": 363, "quartiles_cm⁻¹": [270, 320, 350]}, {"axis": "0.89 0.14 0.43", "force_constant_eV/Å²": 6.41, "own_wavenumber_cm⁻¹": 303, "quartiles_cm⁻¹": [210, 240, 280]}]}], "bonds_by_method_Å": {"F#2–Ga#3": {"r²SCAN": 1.921, "HSE06": 1.919, "PBEsol": 1.93, "RPBE": 1.951}, "F#1–Ga#3": {"r²SCAN": 1.931, "HSE06": 1.93, "PBEsol": 1.941, "RPBE": 1.963}}, "host_crystal": {"primitive_cell_Å": ["3.1839 0.0000 0.0000", "-1.5920 2.7574 0.0000", "0.0000 0.0000 5.1846"], "supercell_matrices": {"72 sites": [[-2, 1, 1], [2, -1, 1], [3, 3, 1]]}}, "run_times": ["r²SCAN relaxation, force constants and local modes, in VASP, in the small cell (74 atoms): 8,117 s on 16 vCPUs (AMD EPYC).", "HSE06 relaxation and displacements, in VASP, in the small cell (74 atoms): 5,150 s on 32 vCPUs (Intel Xeon).", "PBEsol relaxation and displacements, in VASP, in the small cell (74 atoms): 1,285 s on 16 vCPUs (AMD EPYC).", "RPBE relaxation and displacements, in VASP, in the small cell (74 atoms): 1,731 s on 16 vCPUs (AMD EPYC).", "r²SCAN single point at another spin, in VASP, in the small cell (74 atoms): 244 s on 16 vCPUs (AMD EPYC)."]}